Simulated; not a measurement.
{"series": "Selective deposition: Ru(acac)₂(CO)₂ [bis(acetylacetonato)dicarbonylruthenium] on a layer of SiMe₃(NMe₂) [(dimethylamino)trimethylsilane] on each surface", "what_changes": "the surface", "about": "These values are gathered from the members' own records, and the series may have further members that aren't given here. A pair of members is compared in the methods that have both. The methods disagree on it if two put it in opposite orders, each by more than any stated margin, and it's otherwise too close to tell if one is within that margin. Signs are counted likewise. A percentage is null where the mean size is within the margin. Agreement between methods doesn't show that they're right.", "quantities": [{"quantity": "the whole precursor's adsorption energy on the full layer, in eV", "methods_and_checks": ["Plane-wave PAW DFT on slabs in the DFT code. Learned potentials proposed the structures, r²SCAN+rVV10 converged them, and any other method is a single point on those. Energies have no zero-point terms. Each member has the fastest of its searched reactions, by transition-state theory at 250 °C and 10 Pa, so the sort can change along the series. A product can fall back until its by-product leaves, or until a further step uses it up, which is assumed to take a second. An H atom that splits off an arriving molecule on a metal is assumed not to return. The layer is one packing in a small periodic cell, on an ideal slab, and a missing molecule repeats in every cell. A real layer has a range of gaps, and boundaries and dirt, and can spread aside to make room. A co-reactant can also change it, as by hydrolysing a silane's remaining ligands. So these numbers don't say whether a real film grows. No barrier in a layer has been checked against a measurement. Forty cases on layers were searched again, from another seed and with twice the effort. In r²SCAN+rVV10, 76 bound states moved by 0.06 eV on average (5% of the binding), and three were lower by 0.2 to 0.9 eV. 126 reactions' tops moved by 0.15 eV (13% of their mean distance from the gas's level): 12 were lower by 0.2 to 1.3 eV, and 14 higher by 0.2 to 1.0. So the fastest rate at 250 °C moved over a hundredfold on 17 of 75 faces. Both searches share their potentials and their rules for sites, and can miss the same path. These are calculated steps on ideal slabs, and no forecast of whether or where a film grows, even where the methods agree. A rule that we built on such steps called 22 of 50 published cases of selective deposition rightly (44%), where always saying “no selectivity” gets 25."], "members": [{"member": "amorphous SiO₂ with 4.1 OH per nm²", "r²SCAN+rVV10": -0.81, "rev-vdW-DF2": -0.74, "optB88-vdW": -1.16, "HSE06-D3(BJ)": -0.9, "ωB97M-V": -0.94}, {"member": "bare Ru(0001)", "r²SCAN+rVV10": -1.51, "rev-vdW-DF2": -0.83, "optB88-vdW": -1.07}, {"member": "methylated amorphous SiO₂ (a model of SiOCH), with 2.8 Si–CH₃ and 1.4 OH per nm²", "r²SCAN+rVV10": -0.96, "rev-vdW-DF2": -0.9, "optB88-vdW": -1.3, "HSE06-D3(BJ)": -1.09, "ωB97M-V": -1.05}], "agreement": {"margin": 0.1, "all methods": {"on_each_member's_sign": {"agree": 3, "disagree": 0}, "on_each_pair's_order": {"agree": 1, "disagree": 1, "too_close_to_tell": 1}}, "rev-vdW-DF2 against r²SCAN+rVV10": {"on_each_member's_sign": {"agree": 3, "disagree": 0}, "on_each_pair's_order": {"agree": 1, "disagree": 0, "too_close_to_tell": 2}, "mean_difference": 0.27, "mean_absolute_difference_as_percent_of_the_mean_size": 24.7, "mean_absolute_difference_in_changes_between_members_as_percent_of_their_mean_size": 88.6}, "optB88-vdW against r²SCAN+rVV10": {"on_each_member's_sign": {"agree": 3, "disagree": 0}, "on_each_pair's_order": {"agree": 1, "disagree": 1, "too_close_to_tell": 1}, "mean_difference": -0.0833, "mean_absolute_difference_as_percent_of_the_mean_size": 34.5, "mean_absolute_difference_in_changes_between_members_as_percent_of_their_mean_size": 112.9}, "HSE06-D3(BJ) against r²SCAN+rVV10": {"on_each_member's_sign": {"agree": 2, "disagree": 0}, "on_each_pair's_order": {"agree": 1, "disagree": 0}, "mean_difference": -0.11, "mean_absolute_difference_as_percent_of_the_mean_size": 12.4, "mean_absolute_difference_in_changes_between_members_as_percent_of_their_mean_size": 26.7}, "ωB97M-V against r²SCAN+rVV10": {"on_each_member's_sign": {"agree": 2, "disagree": 0}, "on_each_pair's_order": {"agree": 1, "disagree": 0}, "mean_difference": -0.11, "mean_absolute_difference_as_percent_of_the_mean_size": 12.4, "mean_absolute_difference_in_changes_between_members_as_percent_of_their_mean_size": 26.7}}}, {"quantity": "the energy of the fastest reaction's top on the full layer, from the reactants, in eV", "methods_and_checks": ["Plane-wave PAW DFT on slabs in the DFT code. Learned potentials proposed the structures, r²SCAN+rVV10 converged them, and any other method is a single point on those. Energies have no zero-point terms. Each member has the fastest of its searched reactions, by transition-state theory at 250 °C and 10 Pa, so the sort can change along the series. A product can fall back until its by-product leaves, or until a further step uses it up, which is assumed to take a second. An H atom that splits off an arriving molecule on a metal is assumed not to return. The layer is one packing in a small periodic cell, on an ideal slab, and a missing molecule repeats in every cell. A real layer has a range of gaps, and boundaries and dirt, and can spread aside to make room. A co-reactant can also change it, as by hydrolysing a silane's remaining ligands. So these numbers don't say whether a real film grows. No barrier in a layer has been checked against a measurement. Forty cases on layers were searched again, from another seed and with twice the effort. In r²SCAN+rVV10, 76 bound states moved by 0.06 eV on average (5% of the binding), and three were lower by 0.2 to 0.9 eV. 126 reactions' tops moved by 0.15 eV (13% of their mean distance from the gas's level): 12 were lower by 0.2 to 1.3 eV, and 14 higher by 0.2 to 1.0. So the fastest rate at 250 °C moved over a hundredfold on 17 of 75 faces. Both searches share their potentials and their rules for sites, and can miss the same path. These are calculated steps on ideal slabs, and no forecast of whether or where a film grows, even where the methods agree. A rule that we built on such steps called 22 of 50 published cases of selective deposition rightly (44%), where always saying “no selectivity” gets 25."], "members": [{"member": "amorphous SiO₂ with 4.1 OH per nm²", "note": "Ru(acac)₂(CO)₂ → Ru(acac)₂(CO)* + CO. Its top is a constrained structure, and no saddle.", "r²SCAN+rVV10": 2.37, "rev-vdW-DF2": 2.64, "optB88-vdW": 2.04, "HSE06-D3(BJ)": 2.22, "ωB97M-V": 1.69}, {"member": "bare Ru(0001)", "note": "Ru(acac)₂(CO)₂ → Ru(acac)₂(CO)* + CO*. Its top is a constrained structure, and no saddle. Somewhere on its path inhibitors have moved across the face, with no barrier calculated for that.", "r²SCAN+rVV10": -0.14, "rev-vdW-DF2": 0.18, "optB88-vdW": -0.4}, {"member": "methylated amorphous SiO₂ (a model of SiOCH), with 2.8 Si–CH₃ and 1.4 OH per nm²", "note": "Ru(acac)₂(CO)₂ → Ru(acac)₂(CO)* + CO.", "r²SCAN+rVV10": 1.29, "rev-vdW-DF2": 1.36, "optB88-vdW": 0.83, "HSE06-D3(BJ)": 0.91, "ωB97M-V": 0.69}], "agreement": {"margin": 0.1, "all methods": {"on_each_member's_sign": {"agree": 2, "disagree": 1}, "on_each_pair's_order": {"agree": 3, "disagree": 0}}, "rev-vdW-DF2 against r²SCAN+rVV10": {"on_each_member's_sign": {"agree": 2, "disagree": 1}, "on_each_pair's_order": {"agree": 3, "disagree": 0}, "mean_difference": 0.22, "mean_absolute_difference_as_percent_of_the_mean_size": 17.4, "mean_absolute_difference_in_changes_between_members_as_percent_of_their_mean_size": 10.0}, "optB88-vdW against r²SCAN+rVV10": {"on_each_member's_sign": {"agree": 3, "disagree": 0}, "on_each_pair's_order": {"agree": 3, "disagree": 0}, "mean_difference": -0.35, "mean_absolute_difference_as_percent_of_the_mean_size": 27.6, "mean_absolute_difference_in_changes_between_members_as_percent_of_their_mean_size": 8.0}, "HSE06-D3(BJ) against r²SCAN+rVV10": {"on_each_member's_sign": {"agree": 2, "disagree": 0}, "on_each_pair's_order": {"agree": 1, "disagree": 0}, "mean_difference": -0.265, "mean_absolute_difference_as_percent_of_the_mean_size": 14.5, "mean_absolute_difference_in_changes_between_members_as_percent_of_their_mean_size": 21.3}, "ωB97M-V against r²SCAN+rVV10": {"on_each_member's_sign": {"agree": 2, "disagree": 0}, "on_each_pair's_order": {"agree": 1, "disagree": 0}, "mean_difference": -0.64, "mean_absolute_difference_as_percent_of_the_mean_size": 35.0, "mean_absolute_difference_in_changes_between_members_as_percent_of_their_mean_size": 7.4}}}, {"quantity": "the whole precursor's adsorption energy on the layer with one molecule missing, in eV", "methods_and_checks": ["Plane-wave PAW DFT on slabs in the DFT code. Learned potentials proposed the structures, r²SCAN+rVV10 converged them, and any other method is a single point on those. Energies have no zero-point terms. Each member has the fastest of its searched reactions, by transition-state theory at 250 °C and 10 Pa, so the sort can change along the series. A product can fall back until its by-product leaves, or until a further step uses it up, which is assumed to take a second. An H atom that splits off an arriving molecule on a metal is assumed not to return. The layer is one packing in a small periodic cell, on an ideal slab, and a missing molecule repeats in every cell. A real layer has a range of gaps, and boundaries and dirt, and can spread aside to make room. A co-reactant can also change it, as by hydrolysing a silane's remaining ligands. So these numbers don't say whether a real film grows. No barrier in a layer has been checked against a measurement. Forty cases on layers were searched again, from another seed and with twice the effort. In r²SCAN+rVV10, 76 bound states moved by 0.06 eV on average (5% of the binding), and three were lower by 0.2 to 0.9 eV. 126 reactions' tops moved by 0.15 eV (13% of their mean distance from the gas's level): 12 were lower by 0.2 to 1.3 eV, and 14 higher by 0.2 to 1.0. So the fastest rate at 250 °C moved over a hundredfold on 17 of 75 faces. Both searches share their potentials and their rules for sites, and can miss the same path. These are calculated steps on ideal slabs, and no forecast of whether or where a film grows, even where the methods agree. A rule that we built on such steps called 22 of 50 published cases of selective deposition rightly (44%), where always saying “no selectivity” gets 25."], "members": [{"member": "amorphous SiO₂ with 4.1 OH per nm²", "r²SCAN+rVV10": -0.73, "rev-vdW-DF2": -0.63, "optB88-vdW": -1.0, "HSE06-D3(BJ)": -0.78, "ωB97M-V": -0.84}, {"member": "bare Ru(0001)", "r²SCAN+rVV10": -2.77, "rev-vdW-DF2": -2.1, "optB88-vdW": -2.31}], "agreement": {"margin": 0.1, "all methods": {"on_each_member's_sign": {"agree": 2, "disagree": 0}, "on_each_pair's_order": {"agree": 1, "disagree": 0}}, "rev-vdW-DF2 against r²SCAN+rVV10": {"on_each_member's_sign": {"agree": 2, "disagree": 0}, "on_each_pair's_order": {"agree": 1, "disagree": 0}, "mean_difference": 0.385, "mean_absolute_difference_as_percent_of_the_mean_size": 22.0, "mean_absolute_difference_in_changes_between_members_as_percent_of_their_mean_size": 27.9}, "optB88-vdW against r²SCAN+rVV10": {"on_each_member's_sign": {"agree": 2, "disagree": 0}, "on_each_pair's_order": {"agree": 1, "disagree": 0}, "mean_difference": 0.095, "mean_absolute_difference_as_percent_of_the_mean_size": 20.9, "mean_absolute_difference_in_changes_between_members_as_percent_of_their_mean_size": 35.8}}}]}